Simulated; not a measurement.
{"formula": "BaPdGa3", "space_group": "I4mm", "property": "orbital make-up of the electronic states", "method": {"name": "r²SCAN, with Löwdin's projections of the states", "program": "our DFT code", "known_error": "In our tests on 61 crystals, our DFT code and VASP agreed within 0.05 eV on a centre and 1 point on a share nine times in ten, but another choice of orbitals often changes a share by 10 to 60% of itself, and typically moves a centre by 0.1 eV, or by 0.3 for an early metal's d and 0.7 for a metal's p."}, "notes": ["Our DFT code projects the states on free atoms' orbitals, made orthogonal by Löwdin's method, and our own script averages over energy, so counts and shares are approximate.", "A shell's centre is the mean energy of the middle 80% of its filled states, over all its element's atoms, and its marks are the means around their 10% and 90% points. Its count includes its share of the bonds, so a formally empty shell has one too.", "Energies are from the Fermi level, and states are counted down to −12 eV, or −17 for Ba 5p, Ga 4s and Ga 4p. A shell may have gaps between its marks, so its centre is a mean and needn't be a level. Weight in a distant band can pull a mark far out, and the centre too.", "Densities of states are of both spins, and are converged to about 5%, except beside narrow peaks and in dips. Those at the Fermi level are averaged over about 0.1 eV, so beside a steep edge they take in its tail.", "The rest of the states lies in shells that aren't named, such as most elements' outer s, or in no orbital, as between the atoms. Most metals' empty p shells aren't projected on, so their neighbours' counts and shares take in part of that weight.", "The empty d shell of Ba is projected on for the shares, and not for the counts.", "The d shell of Ba is wide enough to take in part of the neighbours' states, so its weight at the Fermi level can be too high.", "These states are calculated without spin–orbit coupling, which would split Ba 5p."], "caution": "The crystal's structure or ground state is in some doubt; see the notes after the results.", "structure": {"cell": {"a": 4.491, "c": 10.877}, "sites": [["Ba", "2a", 0, 0, 0], ["Pd", "2a", 0, 0, 0.3665], ["Ga", "2a", 0, 0, 0.61], ["Ga", "4b", 0, 0.5, 0.2505]], "relaxed_in": "r²SCAN", "starting_structure": "a guess, made by putting other elements into a known structure and scaling its cell"}, "values": {"filled_shells": {"Ba 5p": {"electrons_per_atom": 5.9, "centre_eV": -13.27, "lower_mark_eV": -13.4, "upper_mark_eV": -11.9}, "Pd 4d": {"electrons_per_atom": 9.3, "centre_eV": -3.14, "lower_mark_eV": -4.3, "upper_mark_eV": -2.0}, "Ga 4s": {"electrons_per_atom": 1.2, "centre_eV": -5.95, "lower_mark_eV": -8.7, "upper_mark_eV": -1.8}, "Ga 4p": {"electrons_per_atom": 2.2, "centre_eV": -2.75, "lower_mark_eV": -8.2, "upper_mark_eV": -0.4}}, "states_at_the_fermi_level_per_eV_per_atom": 0.43, "mean_states_per_eV_per_atom_in_ranges_from_the_fermi_level": {"−1.5 to 0 eV": 0.51, "−0.3 to 0 eV": 0.46, "0 to 0.3 eV": 0.44, "0 to 1.5 eV": 0.38}, "shares_at_the_fermi_level_percent": {"Ga 4p": 53, "Ba 5d": 23, "Pd 4d": 10, "Ga 4s": 8, "the rest": 6}, "states_at_the_fermi_level_per_eV_per_atom_of_its_element": {"Ba 5d": 0.49, "Pd 4d": 0.21, "Ga 4s": 0.057, "Ga 4p": 0.38}}, "ground_state": {"method": "r²SCAN", "program": "our DFT code", "energy_above_hull_meV_per_atom": 24, "magnetic_order": "none"}, "notes_on_the_results": {"notes": ["Within 1.5 eV of the Fermi level the density of states, per eV and atom and averaged over about 0.1 eV, is highest (0.66) at −0.50 eV. Within 1.5 eV of the Fermi level it is lowest (0.26) at +1.25 eV.", "The remaining notes are on the crystal's structure and ground state.", "Another structure of this formula, one built by analogy with a form of SrPdGa₃, in space group Cmcm, lies 18 meV per atom below the crystal."]}, "run_times": {"this_property": ["Our DFT code, r²SCAN single point with density of states, 2 runs (5 atoms, 9×9×9 k-mesh, 16×16×16 k-mesh for the density of states): 63 to 64 s each on 4 vCPUs (Intel Xeon).", "Of these, the runs added for the analysis of the shells (methods run: r²SCAN) used 4.2 vCPU-minutes.", "Of these, the runs added for the analysis of the Fermi level (methods run: r²SCAN) used 4.3 vCPU-minutes.", "A calculation may also rest on runs that weren't added for it."]}}